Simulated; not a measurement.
{"property": "ideal tensile strength", "host": "W", "host_structure": "bcc", "load": "tension along [1 0 0]", "guest": "Ir on 1 of 16 W sites", "cell": "W15Ir", "series": ["The ideal strength of bcc W in tension along [1 0 0], with a guest on 1 of 16 W sites", "The ideal strength of bcc W in tension along [1 0 0], by its share of Ir on W sites"], "definition": "The crystal is stretched along [1 0 0], which is z, with its atoms and the other five stresses relaxed. The x axis is along [0 1 0]. The guests form an ordered, neutral superlattice, whether or not so much would dissolve. Its planes of guests can set the peak, so a random solution's strength may be quite different. The ideal strength is the first peak of the true stress against the engineering strain, along a path that keeps the cell's periodicity and the symmetry that the load leaves. It is an upper bound for a crystal with no defects, and real ones usually fail far below it.", "method": "r²SCAN, PBEsol and RPBE each relaxed the crystal and followed its own path, in VASP 6.6.1 (a patched build), in a cell of 16 atoms with 432 k-points and Methfessel–Paxton smearing of 0.2 eV. All values are from plane waves to 600 eV and the PAW datasets W_sv_GW and Ir_sv_GW. Stresses were corrected for the basis's Pulay stress. An optimiser of ours relaxed whatever the load's symmetry leaves free, until what was left should change the stress by about 1% or 0.02 GPa, though a point, even the peak, can be some 6% high where the crystal is about to give way. The highest point was then nudged, within that symmetry, and relaxed again more tightly. A fall of under 2% or 0.12 GPa isn't counted as a peak. The peak is the highest calculated point, so its strain can be off by half a step, and its stress can be about 2% low. The runs had no spin, and at the highest stress a start from parallel moments found no lower state. With no load, the cell was also relaxed from a shake, which found nothing over 0.015 eV lower. The pure host's path, on its own usual k-mesh, was tested near its highest stress, and further back if it was unstable there. The test took the phonons by finite displacements (Phonopy), at the 32 wavevectors of a supercell of 32 atoms with 216 k-points, and long waves in every direction from the elastic constants under that stress. It misses instabilities at other wavevectors, and any that has healed by that strain. Wavevectors are in the conventional cell's reciprocal vectors. There is no spin–orbit coupling, zero-point motion or temperature.", "known_errors": "Values of this sort haven't been checked against measurements. In a sample of cases, a finer k-mesh with less smearing moved most peaks by under 1%, but several metals' by up to 7%. Where a curve pauses, the mesh can also decide whether that pause counts as the first peak, and so change the value severalfold. Single points in a second code, our DFT code, on the same structures gave most peak stresses within 2%, and all over 1 GPa within 6%. A metal's first slope is less certain than its peak. In tests of a metal with a guest, the finer mesh moved changes from the pure host of under 20% by up to 2 percentage points, so a smaller change means little.", "peak_stress_GPa": {"r2SCAN": 25.6, "PBEsol": 23.1, "RPBE": 21.3}, "agreement": "The methods span 4.3 GPa, or 18% of their mean size.", "strain_at_the_peak_percent": {"r2SCAN": 12.5, "PBEsol": 11.4, "RPBE": 12.5}, "how_the_path_ends": {"r2SCAN, PBEsol and RPBE": "The stress passes through a smooth peak."}, "earlier_instability": "Whether a distortion that the path forbids sets in earlier wasn't tested. In r²SCAN, in the pure host, no tested phonon or long wave is clearly unstable at a strain of 12.5%, where the stress is 96% of its highest.", "pure_host_peak_stress_on_the_same_k_points_GPa": {"r2SCAN": 32.3, "PBEsol": 29.8, "RPBE": 27.4}, "change_from_the_pure_host_percent": {"r2SCAN": -20.8, "PBEsol": -22.7, "RPBE": -22.3}, "agreement_on_the_change": "The methods agree on the sign. They span 1.9 percentage points, or 9% of their mean size.", "unstrained_crystal": {"space_group": "Pm-3m (221)", "conventional_cell_to_which_the_indices_refer_as_a_mean_over_the_supercell": {"r2SCAN": {"a_ang": 3.161}, "PBEsol": {"a_ang": 3.148}, "RPBE": {"a_ang": 3.191}}, "volume_that_the_guest_adds_good_to_about_1_r2SCAN_ang3": -1.4, "structure_r2SCAN": {"cell_ang": [[0.0, 6.322, 0.0], [6.322, 0.0, 0.0], [0.0, 0.0, -6.322]], "atoms_ang": ["W 1.592 4.730 -4.730", "W 4.730 1.592 -4.730", "W 0.000 0.000 -3.161", "W 1.592 1.592 -1.592", "W 3.161 0.000 0.000", "W 0.000 3.161 0.000", "W 1.592 1.592 -4.730", "W 3.161 3.161 -3.161", "W 4.730 1.592 -1.592", "W 1.592 4.730 -1.592", "W 3.161 3.161 0.000", "W 4.730 4.730 -4.730", "W 0.000 3.161 -3.161", "W 3.161 0.000 -3.161", "W 4.730 4.730 -1.592", "Ir 0.000 0.000 0.000"]}}, "path_r2SCAN": {"columns": ["strain_percent", "stress_GPa", "energy_meV_per_atom", "volume_change_percent", "strain_along_x_percent", "strain_along_y_percent", "the_W–W_bond_that_stretches_most_ang"], "rows": ["0.0 | 0.0 | 0.0 | 0.0 | 0.0 | 0.0 | 3.184", "1.0 | 3.85 | 1.9 | 0.4 | -0.3 | -0.3 | 3.218", "2.5 | 9.07 | 11.4 | 1.0 | -0.7 | -0.7 | 3.268", "5.0 | 16.2 | 42.3 | 2.0 | -1.4 | -1.4 | 3.354", "7.5 | 21.4 | 87.3 | 2.8 | -2.2 | -2.2 | 3.441", "10.0 | 24.5 | 141.2 | 3.4 | -3.0 | -3.0 | 3.533", "12.5 | 25.6 | 198.7 | 3.9 | -3.9 | -3.9 | 3.622", "15.0 | 25.0 | 256.3 | 4.0 | -4.9 | -4.9 | 3.684"]}, "path_PBEsol_strain_percent_and_stress_GPa": "0.0 0.0; 1.0 3.67; 2.5 8.63; 5.0 15.3; 7.5 20.2; 10.0 22.9; 11.4 23.1; 12.5 22.9; 13.8 22.4; 15.0 21.1", "path_RPBE_strain_percent_and_stress_GPa": "0.0 0.01; 1.0 3.34; 2.5 7.84; 5.0 13.9; 7.5 18.3; 10.0 20.8; 12.5 21.3; 13.8 21.1; 15.0 20.2", "at_the_highest_stress_r2SCAN": {"space_group": "P4/mmm (123)", "stresses_xx_yy_zz_yz_xz_xy_GPa_tension_positive": [-0.01, -0.01, 25.6, 0.0, 0.0, 0.0], "bonds_in_the_cell_with_their_lengths_unstrained_and_here_ang": ["4 W–W: 3.18 to 3.62", "2 W–Ir: 3.16 to 3.56", "6 W–W: 3.16 to 3.56", "4 W–W: 3.14 to 3.49", "8 W–W: 2.73 to 2.81", "16 W–W: 2.74 to 2.81", "8 W–W: 2.72 to 2.77", "4 more sets", "12 W–W: 3.16 to 3.04", "4 W–Ir: 3.16 to 3.04", "8 W–W: 3.18 to 3.04"], "structure": {"cell_ang": [[0.0, 6.074, 0.0], [6.074, 0.0, 0.0], [0.0, 0.0, -7.113]], "atoms_ang": ["W 1.518 4.557 -5.301", "W 4.557 1.518 -5.301", "W 0.000 0.000 -3.556", "W 1.518 1.518 -1.811", "W 3.037 0.000 0.000", "W 0.000 3.037 0.000", "W 1.518 1.518 -5.301", "W 3.037 3.037 -3.556", "W 4.557 1.518 -1.811", "W 1.518 4.557 -1.811", "W 3.037 3.037 0.000", "W 4.557 4.557 -5.301", "W 0.000 3.037 -3.556", "W 3.037 0.000 -3.556", "W 4.557 4.557 -1.811", "Ir 0.000 0.000 0.000"]}}, "run_times": ["r²SCAN relaxation of the crystal, in VASP, 2 runs (1 atoms): 32 to 237 s each on 16 vCPUs (AMD EPYC).", "r²SCAN relaxations of the crystal with its guest, in VASP (16 atoms): 1,229 s on 32 vCPUs (Intel Xeon).", "r²SCAN relaxations along the path, in VASP, 3 runs (16 atoms): 1,242 to 1,281 s each on 32 vCPUs (AMD EPYC, Intel Xeon).", "r²SCAN relaxations along the path, in VASP, 2 runs (1 atoms): 268 to 558 s each on 16 vCPUs (AMD EPYC, Intel Xeon).", "r²SCAN phonons and stiffness of the unstrained crystal, in VASP (32 atoms): 3,227 s on 32 vCPUs (AMD EPYC).", "r²SCAN phonons and stiffness of the strained crystal, in VASP (32 atoms): 3,021 s on 32 vCPUs (AMD EPYC).", "r²SCAN single point at the peak, and a trial of moments, in VASP (16 atoms): 1,244 s on 32 vCPUs (AMD EPYC).", "PBEsol relaxation of the crystal, in VASP (16 atoms): 187 s on 32 vCPUs (Intel Xeon).", "PBEsol relaxations along the path, in VASP, 3 runs (16 atoms): 857 to 1,328 s each on 32 vCPUs (AMD EPYC).", "PBEsol relaxation of the crystal, in VASP (1 atoms): 34 s on 16 vCPUs (Intel Xeon).", "PBEsol relaxations along the path, in VASP (1 atoms): 265 s on 16 vCPUs (AMD EPYC).", "RPBE relaxation of the crystal, in VASP (16 atoms): 206 s on 32 vCPUs (AMD EPYC).", "RPBE relaxations along the path, in VASP, 3 runs (16 atoms): 761 to 1,379 s each on 32 vCPUs (AMD EPYC).", "RPBE relaxation of the crystal, in VASP (1 atoms): 74 s on 16 vCPUs (AMD EPYC).", "RPBE relaxations along the path, in VASP (1 atoms): 141 s on 16 vCPUs (Intel Xeon)."]}